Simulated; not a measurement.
{"subject": "Diffusion of P along the coherent interface of Rh(111) with Ru(0001)", "series": ["Solutes and the host's own atoms diffusing along the coherent interface of Rh(111) with Ru(0001), in which the moving element changes", "Diffusion of P along interfaces of Rh (fcc), in which the liner or cap changes"], "method": "Plane-wave PAW r²SCAN, at a cutoff of 450 eV, with no spin–orbit coupling, zero-point energy, tunnelling or entropy. The periodic cell has 132 sites and one defect, 9.3 Å from its images. Its size is fixed, as are the atoms at its second interface, 15.4 Å away through the Rh and 8.5 Å on the other side. The perfect crystal's cell has 108 sites, and meshes that are about as dense. A learned potential proposed the defect's forms and the hops between them, some of several atoms at once, from 4.5 Å into the Rh, where heights are negative, to 1.0 Å beyond the interface. The guest wasn't tried on the sites of the Ru or inside that, where it may lie lower. An optimiser of ours then relaxed on r²SCAN's forces the forms that might be lowest, and the forms and saddles of the lowest routes, aiming at 0.03 eV/Å, on 6 k-points and with a Gaussian smearing of 0.25 eV. Those runs had no spin. Hops in which atoms pass from site to site in a ring round the cell were left out. Each relaxed hop was traced from end to end, in steps that move no atom by more than about 1 Å, so a short one may have no points but its ends and its top. No frequencies were calculated. Each energy is a single point on 33 k-points, with a search for lower electronic states, extrapolated from a smearing of 0.15 eV. There the program solves a few k-points and interpolates to the rest, and the search's trials take a coarser mesh. The other methods are such single points on r²SCAN's deciding structures, on 33 k-points, scaled to their own volume of Rh: PBEsol (360 eV, lengths × 0.9943) and RPBE (360 eV, lengths × 1.0142). Lengths, charges and moments are r²SCAN's. A route is a chain of hops that carries P on without end, at least partly along the named direction, and its migration barrier is its highest point over that defect's lowest form. A guest and its vacancy or extra atom travel together, within about half the cell's width, so routes on which they part are left out. Each activation energy counts from the lowest state in its own cell, so where the interface binds the mover it can have a higher one than the crystal and still carry more. An activation energy adds the cost of forming that defect from the lowest state of P in the same cell, with the host's atoms taken from or given to the perfect crystal.", "known_errors": "In random cases without a gap, a second search, twice as hard and on another potential, changed the easiest direction's value by 0.03 eV on average (2% of the mean value), and by over 0.1 eV in 4 of 32, and the other direction's by 0.02 eV on average (1% of the mean value), and by over 0.1 eV in 3 of 32. In tests, mostly of metals' grain boundaries, a new search in a cell of about twice the area changed the easiest direction's value by 0.15 eV on average (8% of the mean value), and by over 0.1 eV in 7 of 12, and the other direction's by 0.13 eV on average (6% of the mean value), and by over 0.1 eV in 3 of 11. One ordered boundary or interface at 0 K isn't a real one, which is more disordered and has many routes.", "lab_check": "This sort missed its lab check, of activation energies along wires' interfaces. Differences between liners or caps were off by 0.39 eV, or 128% of their measured size. Real liners and caps are often amorphous, and ours are crystals.", "clean_interface": {"method": "r²SCAN", "surface_cells_of_wire_and_partner": [1, 1], "angle_between_their_shortest_lattice_vectors_deg": 0.0, "wire_strain_percent": 0, "partner_principal_strains_percent": [-0.6, -0.6], "wire_thickness_A": 15.4, "partner_thickness_A": 8.5, "wire_atoms_in_a_full_layer": 12, "wire_atoms_added_at_the_interface": 0, "wires_outer_layers": [{"atoms": 12, "spacing_from_the_partners_first_layer_A": 2.16}], "pairs_across_the_interface": {"Rh-Ru": {"shortest_A": 2.66, "within_3.46_A": {"pairs_per_nm2": 48.0, "mean_A": 2.66}}}, "work_of_separation_J_m2": 5.1, "work_of_parting_one_layer_within_the_wire_J_m2": 4.34, "found_by": "learned potentials' searches over translations and the number of the wire's atoms, with the lowest forms relaxed in r²SCAN. The orientation and termination were chosen, and the interface was kept sharp."}, "in_the_perfect_crystal": [{"defect": "P on a site", "searched": {"PET-MAD": {"starts": 5, "forms": 1}, "r²SCAN": {"forms": 1}}, "forms": [{"form": "A", "P": {"neighbours_A": {"Rh": [2.61, 2.62, 2.63, 2.64, 2.65, 2.67, 2.67, 2.68, 2.68, 2.7, 2.71, 2.71]}, "next_atom_beyond_those_A": 3.76, "Voronoi_volume_A3": 13.4, "from_the_nearest_Rh_site_A": 0.06, "Bader_charge_e": -0.1}, "over_the_lowest_form_eV": {"r²SCAN": 0.0}}], "lowest_form_over_the_lowest_state_of_P_here_eV": {"r²SCAN": 0.0, "PBEsol": 0.0, "RPBE": 0.0}}, {"defect": "P in place of Rh, with one Rh vacancy", "searched": {"PET-MAD": {"starts": 20, "forms": 6, "paths": 21}, "r²SCAN": {"forms": 1, "paths": 2, "further_tops_looked_at": 1}}, "forms": [{"form": "A", "P": {"neighbours_A": {"Rh": [2.26, 2.26, 2.27, 2.27]}, "next_atom_beyond_those_A": 3.0, "Voronoi_volume_A3": 16.0, "from_the_nearest_Rh_site_A": 1.34, "Bader_charge_e": 0.22}, "emptiest_Rh_site_before_it_was_emptied": {"neighbours_A": {"Rh": [2.69, 2.69, 2.69, 2.69, 2.69, 2.69, 2.69, 2.69, 2.69, 2.69, 2.69, 2.69]}, "next_atom_beyond_those_A": 3.8, "Voronoi_volume_A3": 13.7}, "nearest_atom_to_that_site_now_A": 1.35, "P_to_that_A": 1.35, "over_the_lowest_form_eV": {"r²SCAN": 0.0}}], "lowest_form_over_the_lowest_state_of_P_here_eV": {"r²SCAN": 1.33, "PBEsol": 1.72, "RPBE": 1.25}, "main_hops": [{"hop": 1, "between_forms": ["A", "A"], "atoms_that_move_A": [["Rh", 2.58], ["Rh", 2.58], ["P", 1.9]], "P_at_the_top": {"neighbours_A": {"Rh": [2.22, 2.33, 2.33, 2.4, 2.4, 2.63, 2.67, 2.67]}, "next_atom_beyond_those_A": 2.9, "Voronoi_volume_A3": 12.1, "Bader_charge_e": 0.1}, "top_over_its_two_ends_eV": {"r²SCAN": [0.74, 0.74]}, "top_over_the_lowest_form_eV": {"r²SCAN": 0.74}}], "lowest_route_in_any_direction": {"hops_in_a_repeat": 2, "repeat_A": 3.8, "highest_hop": 1, "migration_barrier_eV": {"r²SCAN": 0.74, "PBEsol": 0.79, "RPBE": 0.65}}}, {"defect": "P as an interstitial, or on a site beside an interstitial Rh atom", "searched": {"PET-MAD": {"starts": 41, "forms": 2, "paths": 21}, "r²SCAN": {"forms": 2, "paths": 3}}, "forms": [{"form": "A", "P": {"neighbours_A": {"Rh": [2.15, 2.15, 2.15, 2.15, 2.15, 2.15]}, "next_atom_beyond_those_A": 3.33, "Voronoi_volume_A3": 9.9, "from_the_nearest_Rh_site_A": 1.9, "Bader_charge_e": 0.57}, "over_the_lowest_form_eV": {"r²SCAN": 0.0}}, {"form": "B", "P": {"neighbours_A": {"Rh": [2.06, 2.06, 2.06, 2.06]}, "next_atom_beyond_those_A": 3.16, "Voronoi_volume_A3": 11.9, "from_the_nearest_Rh_site_A": 1.64, "Bader_charge_e": 0.93}, "over_the_lowest_form_eV": {"r²SCAN": 2.03}}], "lowest_form_over_the_lowest_state_of_P_here_eV": {"r²SCAN": 1.03, "PBEsol": 1.43, "RPBE": 0.8}, "main_hops": [{"hop": 1, "between_forms": ["A", "B"], "atoms_that_move_A": [["P", 1.64]], "P_at_the_top": {"neighbours_A": {"Rh": [2.03, 2.03, 2.03, 2.19]}, "next_atom_beyond_those_A": 2.81, "Voronoi_volume_A3": 11.4, "Bader_charge_e": 0.9}, "top_over_its_two_ends_eV": {"r²SCAN": [2.13, 0.11]}, "top_over_the_lowest_form_eV": {"r²SCAN": 2.13}}], "lowest_route_in_any_direction": {"hops_in_a_repeat": 2, "repeat_A": 2.69, "highest_hop": 1, "migration_barrier_eV": {"r²SCAN": 2.13, "PBEsol": 2.21, "RPBE": 1.97}}}], "at_the_interface": [{"defect": "P on a site", "searched": {"PET-MAD": {"starts": 10, "forms": 2}, "r²SCAN": {"forms": 2}}, "forms": [{"form": "A", "P": {"height_A": -3.56, "neighbours_A": {"Rh": [2.46, 2.48, 2.5, 2.62, 2.64, 2.65, 2.69, 2.69, 2.71, 2.91, 2.92, 2.95]}, "next_atom_beyond_those_A": 3.64, "Voronoi_volume_A3": 13.5, "from_the_nearest_Rh_site_A": 0.25, "Bader_charge_e": -0.09}, "over_the_lowest_form_eV": {"r²SCAN": 0.0}}], "lowest_form_over_the_lowest_state_of_P_here_eV": {"r²SCAN": 0.0, "PBEsol": 0.0, "RPBE": 0.0}}, {"defect": "P in place of Rh, with one Rh vacancy", "searched": {"PET-MAD": {"starts": 58, "forms": 28, "paths": 110}, "r²SCAN": {"forms": 4, "paths": 3, "further_tops_looked_at": 8}}, "forms": [{"form": "A", "P": {"height_A": -3.3, "neighbours_A": {"Rh": [2.25, 2.25, 2.28, 2.31]}, "next_atom_beyond_those_A": 3.02, "Voronoi_volume_A3": 16.2, "from_the_nearest_Rh_site_A": 1.33, "Bader_charge_e": 0.19}, "emptiest_Rh_site_before_it_was_emptied": {"height_A": -3.31, "neighbours_A": {"Rh": [2.68, 2.68, 2.68, 2.69, 2.69, 2.69, 2.69, 2.69, 2.69, 2.72, 2.72, 2.72]}, "next_atom_beyond_those_A": 3.8, "Voronoi_volume_A3": 13.8}, "nearest_atom_to_that_site_now_A": 1.36, "P_to_that_A": 1.36, "over_the_lowest_form_eV": {"r²SCAN": 0.0}}, {"form": "B", "P": {"height_A": -3.3, "neighbours_A": {"Rh": [2.25, 2.25, 2.28, 2.31]}, "next_atom_beyond_those_A": 3.0, "Voronoi_volume_A3": 16.2, "from_the_nearest_Rh_site_A": 1.29, "Bader_charge_e": 0.19}, "emptiest_Rh_site_before_it_was_emptied": {"height_A": -3.31, "neighbours_A": {"Rh": [2.68, 2.68, 2.68, 2.69, 2.69, 2.69, 2.69, 2.69, 2.69, 2.72, 2.72, 2.72]}, "next_atom_beyond_those_A": 3.8, "Voronoi_volume_A3": 13.8}, "nearest_atom_to_that_site_now_A": 1.4, "P_to_that_A": 1.4, "over_the_lowest_form_eV": {"r²SCAN": 0.0}}], "lowest_form_over_the_lowest_state_of_P_here_eV": {"r²SCAN": 1.31, "PBEsol": 1.67, "RPBE": 1.25}, "main_hops": [{"hop": 1, "between_forms": ["A", "B"], "atoms_that_move_A": [["Rh", 2.57], ["P", 1.31]], "P_at_the_top": {"height_A": -3.59, "neighbours_A": {"Rh": [2.21, 2.33, 2.33, 2.37, 2.38]}, "next_atom_beyond_those_A": 2.67, "Voronoi_volume_A3": 12.2, "Bader_charge_e": 0.11}, "top_over_its_two_ends_eV": {"r²SCAN": [0.58, 0.58]}, "top_over_the_lowest_form_eV": {"r²SCAN": 0.58}}, {"hop": 2, "between_forms": ["A", "B"], "atoms_that_move_A": [["Rh", 2.54], ["P", 1.38]], "P_at_the_top": {"height_A": -3.15, "neighbours_A": {"Rh": [2.22, 2.32, 2.32, 2.48, 2.5, 2.53, 2.65, 2.67]}, "next_atom_beyond_those_A": 2.99, "Voronoi_volume_A3": 12.2, "Bader_charge_e": 0.07}, "top_over_its_two_ends_eV": {"r²SCAN": [0.62, 0.62]}, "top_over_the_lowest_form_eV": {"r²SCAN": 0.62}}], "lowest_route_along_[-101]": {"hops_in_a_repeat": 2, "repeat_A": {"[-101]": 2.69, "[1-21]": 0.0}, "highest_hop": 2, "migration_barrier_eV": {"r²SCAN": 0.62, "PBEsol": 0.66, "RPBE": 0.53}}, "lowest_route_along_[1-21]": {"hops_in_a_repeat": 2, "repeat_A": {"[-101]": 1.34, "[1-21]": 2.33}, "highest_hop": 2, "migration_barrier_eV": {"r²SCAN": 0.62, "PBEsol": 0.66, "RPBE": 0.53}}}, {"defect": "P as an interstitial, or on a site beside an interstitial Rh atom", "searched": {"PET-MAD": {"starts": 127, "forms": 12, "paths": 119}, "r²SCAN": {"forms": 3, "paths": 5, "further_tops_looked_at": 4}}, "forms": [{"form": "A", "P": {"height_A": -4.4, "neighbours_A": {"Rh": [2.15, 2.15, 2.15, 2.15, 2.15, 2.15]}, "next_atom_beyond_those_A": 3.31, "Voronoi_volume_A3": 9.9, "from_the_nearest_Rh_site_A": 1.89, "Bader_charge_e": 0.57}, "over_the_lowest_form_eV": {"r²SCAN": 0.0}}, {"form": "B", "P": {"height_A": -2.25, "neighbours_A": {"Rh": [2.14, 2.14, 2.15, 2.16, 2.16, 2.16]}, "next_atom_beyond_those_A": 3.31, "Voronoi_volume_A3": 9.9, "from_the_nearest_Rh_site_A": 1.88, "Bader_charge_e": 0.53}, "over_the_lowest_form_eV": {"r²SCAN": 0.05}}, {"form": "C", "P": {"height_A": -3.98, "neighbours_A": {"Rh": [2.04, 2.07, 2.07, 2.07]}, "next_atom_beyond_those_A": 3.1, "Voronoi_volume_A3": 11.8, "from_the_nearest_Rh_site_A": 1.52, "Bader_charge_e": 0.9}, "over_the_lowest_form_eV": {"r²SCAN": 1.93}}], "lowest_form_over_the_lowest_state_of_P_here_eV": {"r²SCAN": 0.94, "PBEsol": 1.37, "RPBE": 0.7}, "main_hops": [{"hop": 1, "between_forms": ["A", "C"], "atoms_that_move_A": [["P", 1.6]], "P_at_the_top": {"height_A": -4.07, "neighbours_A": {"Rh": [2.03, 2.05, 2.05, 2.17]}, "next_atom_beyond_those_A": 2.81, "Voronoi_volume_A3": 11.5, "Bader_charge_e": 0.86}, "top_over_its_two_ends_eV": {"r²SCAN": [1.99, 0.06]}, "top_over_the_lowest_form_eV": {"r²SCAN": 1.99}}], "lowest_route_along_[-101]": {"hops_in_a_repeat": 2, "repeat_A": {"[-101]": 1.34, "[1-21]": 2.33}, "highest_hop": 1, "migration_barrier_eV": {"r²SCAN": 1.99, "PBEsol": 2.07, "RPBE": 1.83}}, "lowest_route_along_[1-21]": {"hops_in_a_repeat": 2, "repeat_A": {"[-101]": 1.34, "[1-21]": 2.33}, "highest_hop": 1, "migration_barrier_eV": {"r²SCAN": 1.99, "PBEsol": 2.07, "RPBE": 1.83}}}], "result": {"in the perfect crystal": {"carried_in_r²SCAN_by": "P in place of Rh, with one Rh vacancy", "activation_energy_eV": {"r²SCAN": 2.07, "PBEsol": 2.51, "RPBE": 1.89}}, "along [-101]": {"carried_in_r²SCAN_by": "P in place of Rh, with one Rh vacancy", "activation_energy_eV": {"r²SCAN": 1.93, "PBEsol": 2.34, "RPBE": 1.78}}, "along [1-21]": {"carried_in_r²SCAN_by": "P in place of Rh, with one Rh vacancy", "activation_energy_eV": {"r²SCAN": 1.93, "PBEsol": 2.34, "RPBE": 1.78}}, "segregation_energy_eV_negative_if_bound": {"r²SCAN": -0.03, "PBEsol": -0.01, "RPBE": -0.04}, "easiest_top_over_the_lowest_state_in_the_perfect_crystal_eV": {"r²SCAN": 1.9, "PBEsol": 2.32, "RPBE": 1.74}, "easiest_direction_less_the_perfect_crystal_eV": {"r²SCAN": -0.14, "PBEsol": -0.18, "RPBE": -0.12}, "agreement": "The methods agree on the sign. In r²SCAN, PBEsol and RPBE the activation energy is lower along the interface. They span 0.06 eV, or 33% of the largest.", "with_the_segregation_energy_counted": {"about": "That difference plus the segregation energy is the change in the activation energy of the flux of P, while it's dilute and in equilibrium with the perfect crystal. A strongly bound one soon fills its sites, and then gains less.", "easiest_direction_less_the_perfect_crystal_eV": {"r²SCAN": -0.17, "PBEsol": -0.19, "RPBE": -0.16}, "agreement": "The methods agree on the sign. In r²SCAN, PBEsol and RPBE that flux has a lower activation energy along the interface. They span 0.03 eV, or 16% of the largest."}, "log10_rates": {"about": "The common logarithm of (kT/h) exp(−E/kT), per second, with that activation energy as E. The prefactor is assumed, and entropies and correlation are left out, so it may be off by a few powers of ten.", "at_100_C": {"easiest direction": {"r²SCAN": -13.2, "PBEsol": -18.7, "RPBE": -11.2, "spread": 7.5}, "perfect crystal": {"r²SCAN": -15.1, "PBEsol": -21.0, "RPBE": -12.6, "spread": 8.4}}, "at_400_C": {"easiest direction": {"r²SCAN": -1.3, "PBEsol": -4.4, "RPBE": -0.2, "spread": 4.2}, "perfect crystal": {"r²SCAN": -2.4, "PBEsol": -5.6, "RPBE": -1.0, "spread": 4.6}}}}, "structures": {"of": "P in place of Rh, with one Rh vacancy, at the interface, relaxed in r²SCAN", "cell_A": [[8.0618, 4.6545, 0.0], [-8.0618, 4.6545, 0.0], [1.3436, -0.7757, 23.9322]], "interface_at_z_A": 11.97, "symbols": "Ru Ru Ru Ru Ru Ru Ru Ru Ru Ru Ru Ru Rh Rh Rh Rh Rh Rh Rh Rh Rh Rh Rh Rh Ru Ru Ru Ru Ru Ru Ru Ru Ru Ru Ru Ru Ru Ru Ru Ru Ru Ru Ru Ru Ru Ru Ru Ru Ru Ru Ru Ru Ru Ru Ru Ru Ru Ru Ru Ru Rh Rh Rh Rh Rh Rh Rh Rh Rh Rh Rh Rh Rh Rh Rh Rh Rh Rh Rh Rh Rh Rh Rh Rh Rh Rh Rh Rh Rh Rh Rh Rh Rh Rh Rh Rh Rh Rh Rh Rh Rh Rh Rh Rh Rh Rh Rh Rh Rh Rh Rh Rh Rh Rh Rh Rh Rh Rh Rh Rh Rh Rh Rh Rh Rh Rh Rh Rh Rh Rh P", "lowest_form_A": [[-1.35, 2.33, 19.42], [-2.7, 4.66, 19.42], [2.68, 0.0, 19.42], [1.33, 2.33, 19.42], [-0.01, 4.66, 19.42], [4.02, 2.33, 19.42], [2.68, 4.66, 19.42], [1.33, 6.99, 19.42], [6.71, 2.33, 19.42], [5.36, 4.66, 19.42], [4.02, 6.99, 19.42], [8.05, 4.66, 19.42], [-4.04, 3.88, 21.58], [-5.38, 6.21, 21.58], [-0.01, 1.56, 21.58], [-1.35, 3.88, 21.58], [-2.7, 6.21, 21.58], [1.33, 3.88, 21.58], [-0.01, 6.21, 21.58], [-1.35, 8.54, 21.58], [4.02, 3.88, 21.58], [2.68, 6.21, 21.58], [1.33, 8.54, 21.58], [5.36, 6.21, 21.58], [-4.04, 3.88, 13.05], [-1.35, 2.33, 15.16], [-4.05, 3.88, 17.3], [-5.4, 6.22, 13.04], [-2.7, 4.66, 15.16], [-5.38, 6.21, 17.3], [-0.02, 1.56, 13.05], [2.68, 0.0, 15.15], [-0.01, 1.55, 17.3], [-1.36, 3.88, 13.06], [1.33, 2.33, 15.16], [-1.36, 3.88, 17.3], [-2.7, 6.2, 13.03], [-0.01, 4.66, 15.16], [-2.7, 6.21, 17.3], [1.33, 3.88, 13.05], [4.02, 2.33, 15.15], [1.33, 3.88, 17.3], [-0.01, 6.2, 13.03], [2.67, 4.66, 15.15], [-0.01, 6.21, 17.3], [-1.36, 8.54, 13.05], [1.33, 6.99, 15.15], [-1.36, 8.53, 17.3], [4.02, 3.89, 13.04], [6.71, 2.33, 15.15], [4.02, 3.88, 17.3], [2.69, 6.22, 13.03], [5.36, 4.66, 15.16], [2.67, 6.21, 17.3], [1.33, 8.54, 13.04], [4.02, 6.99, 15.16], [1.33, 8.53, 17.3], [5.37, 6.21, 13.05], [8.05, 4.66, 15.16], [5.36, 6.21, 17.3], [-2.7, 3.11, 23.82], [-2.7, 3.11, 2.08], [-1.35, 2.34, 4.27], [-4.05, 3.88, 6.48], [-1.35, 2.36, 10.85], [-4.04, 5.43, 23.82], [-4.04, 5.44, 2.08], [-2.7, 4.65, 4.27], [-5.4, 6.21, 6.47], [-4.05, 5.4, 8.65], [-2.7, 4.67, 10.88], [1.33, 0.78, 23.82], [1.34, 0.78, 2.08], [2.68, 0.0, 4.28], [0.0, 1.55, 6.46], [1.34, 0.81, 8.65], [2.69, 0.0, 10.88], [-0.01, 3.11, 23.82], [-0.01, 3.11, 2.08], [1.33, 2.34, 4.27], [-1.36, 3.84, 6.51], [1.35, 2.33, 10.87], [-1.35, 5.43, 23.82], [-1.35, 5.44, 2.08], [-0.01, 4.65, 4.27], [-2.71, 6.2, 6.48], [-1.35, 5.37, 8.67], [0.0, 4.67, 10.88], [2.68, 3.11, 23.82], [2.68, 3.11, 2.08], [4.02, 2.33, 4.28], [1.34, 3.88, 6.48], [2.66, 3.1, 8.65], [4.03, 2.34, 10.88], [1.33, 5.43, 23.82], [1.33, 5.44, 2.08], [2.68, 4.66, 4.28], [-0.0, 6.2, 6.48], [1.34, 5.41, 8.65], [2.67, 4.66, 10.88], [-0.01, 7.76, 23.82], [-0.01, 7.77, 2.09], [1.34, 6.98, 4.28], [-1.35, 8.53, 6.48], [-0.02, 7.76, 8.65], [1.33, 6.99, 10.88], [5.36, 3.11, 23.82], [5.36, 3.11, 2.09], [6.71, 2.32, 4.28], [4.03, 3.88, 6.47], [5.37, 3.11, 8.66], [6.71, 2.35, 10.88], [4.02, 5.43, 23.82], [4.02, 5.43, 2.09], [5.37, 4.66, 4.28], [2.69, 6.21, 6.47], [4.01, 5.46, 8.65], [5.36, 4.67, 10.87], [2.67, 7.76, 23.82], [2.68, 7.76, 2.08], [4.03, 6.99, 4.27], [1.33, 8.53, 6.47], [2.7, 7.76, 8.65], [4.0, 6.98, 10.87], [6.71, 5.44, 23.82], [6.71, 5.43, 2.07], [8.05, 4.66, 4.28], [5.35, 6.21, 6.46], [6.71, 5.52, 8.63], [8.06, 4.67, 10.87], [-1.34, 3.12, 8.67]], "top_of_the_easiest_route_A": [[-1.35, 2.33, 19.42], [-2.7, 4.66, 19.42], [2.68, 0.0, 19.42], [1.33, 2.33, 19.42], [-0.01, 4.66, 19.42], [4.02, 2.33, 19.42], [2.68, 4.66, 19.42], [1.33, 6.99, 19.42], [6.71, 2.33, 19.42], [5.36, 4.66, 19.42], [4.02, 6.99, 19.42], [8.05, 4.66, 19.42], [-4.04, 3.88, 21.58], [-5.38, 6.21, 21.58], [-0.01, 1.56, 21.58], [-1.35, 3.88, 21.58], [-2.7, 6.21, 21.58], [1.33, 3.88, 21.58], [-0.01, 6.21, 21.58], [-1.35, 8.54, 21.58], [4.02, 3.88, 21.58], [2.68, 6.21, 21.58], [1.33, 8.54, 21.58], [5.36, 6.21, 21.58], [-4.04, 3.89, 13.05], [-1.35, 2.34, 15.18], [-4.04, 3.89, 17.3], [-5.38, 6.22, 13.05], [-2.7, 4.66, 15.17], [-5.38, 6.22, 17.3], [0.0, 1.55, 13.07], [2.68, 0.0, 15.16], [-0.0, 1.56, 17.3], [-1.35, 3.9, 13.07], [1.34, 2.33, 15.16], [-1.35, 3.89, 17.3], [-2.68, 6.2, 13.04], [-0.0, 4.66, 15.16], [-2.7, 6.22, 17.3], [1.34, 3.89, 13.06], [4.03, 2.34, 15.15], [1.34, 3.89, 17.3], [-0.0, 6.22, 13.05], [2.68, 4.66, 15.16], [-0.01, 6.22, 17.3], [-1.35, 8.54, 13.05], [1.34, 6.99, 15.16], [-1.35, 8.54, 17.3], [4.04, 3.9, 13.03], [6.71, 2.34, 15.16], [4.03, 3.89, 17.3], [2.69, 6.22, 13.03], [5.37, 4.66, 15.16], [2.68, 6.22, 17.3], [1.33, 8.55, 13.04], [4.02, 6.99, 15.16], [1.34, 8.54, 17.3], [5.37, 6.22, 13.06], [8.05, 4.66, 15.16], [5.37, 6.21, 17.3], [-2.7, 3.11, 23.82], [-2.71, 3.11, 2.06], [-1.37, 2.32, 4.23], [-4.06, 3.87, 6.48], [-1.36, 2.33, 10.99], [-4.05, 5.43, 23.82], [-4.04, 5.43, 2.08], [-2.71, 4.65, 4.27], [-5.41, 6.2, 6.46], [-4.04, 5.42, 8.65], [-2.7, 4.66, 10.88], [1.33, 0.78, 23.81], [1.33, 0.77, 2.08], [2.66, -0.0, 4.28], [-0.05, 1.52, 6.42], [1.2, 0.81, 8.65], [2.69, 0.0, 10.87], [-0.02, 3.1, 23.82], [-0.01, 3.1, 2.07], [1.32, 2.33, 4.27], [-1.4, 3.86, 6.42], [1.33, 2.32, 10.88], [-1.36, 5.43, 23.82], [-1.36, 5.44, 2.08], [-0.02, 4.64, 4.27], [-2.72, 6.19, 6.48], [-1.39, 5.3, 8.65], [-0.02, 4.66, 10.88], [2.67, 3.11, 23.82], [2.67, 3.1, 2.08], [4.01, 2.33, 4.27], [1.28, 3.86, 6.49], [2.7, 3.1, 8.65], [4.04, 2.33, 10.88], [1.33, 5.43, 23.82], [1.32, 5.43, 2.08], [2.67, 4.66, 4.27], [-0.04, 6.2, 6.46], [1.34, 5.47, 8.65], [2.7, 4.67, 10.88], [-0.01, 7.76, 23.82], [-0.02, 7.76, 2.08], [1.32, 6.98, 4.28], [-1.37, 8.53, 6.48], [-0.02, 7.77, 8.65], [1.34, 7.0, 10.88], [5.36, 3.1, 23.81], [5.36, 3.1, 2.08], [6.69, 2.32, 4.28], [4.02, 3.88, 6.48], [5.43, 3.12, 8.65], [6.71, 2.34, 10.87], [4.02, 5.43, 23.81], [4.01, 5.43, 2.07], [5.36, 4.65, 4.26], [2.67, 6.22, 6.48], [4.1, 5.48, 8.64], [5.37, 4.67, 10.85], [2.67, 7.76, 23.82], [2.67, 7.75, 2.08], [4.01, 6.98, 4.26], [1.3, 8.53, 6.48], [2.72, 7.81, 8.65], [4.03, 6.98, 10.85], [6.7, 5.43, 23.82], [6.7, 5.42, 2.06], [8.03, 4.65, 4.27], [5.32, 6.18, 6.41], [6.57, 6.9, 8.54], [8.05, 4.65, 10.88], [0.4, 3.36, 8.81]]}, "run_times": ["search for forms and paths on the learned potential PET-MAD, 28 runs (107 to 133 atoms): 2 to 856 s each on 8 vCPUs (AMD EPYC, Intel Xeon).", "search for forms and paths on the learned potential PET-MAD, 2 runs (131 to 133 atoms): 534 to 1,718 s each on 16 vCPUs (AMD EPYC).", "force constants on the learned potential PET-MAD, from which DFT's optimiser starts, 13 runs (131 to 133 atoms): 35 to 86 s each on 8 vCPUs (AMD EPYC, Intel Xeon).", "r²SCAN relaxations of forms, paths and saddles in the DFT code, 18 runs (131 to 133 atoms): 13 to 103 s each on one H100.", "r²SCAN single point, with a search for lower electronic states, in the DFT code, 15 runs (107 to 133 atoms): 33 to 66 s each on one H100.", "PBEsol stresses of the perfect crystal, for its lattice, in the DFT code (1 atoms): 6 s on 16 vCPUs (AMD EPYC).", "PBEsol single point, with a search for lower electronic states, in the DFT code, 8 runs (131 to 133 atoms): 24 to 39 s each on one H100.", "RPBE stresses of the perfect crystal, for its lattice, in the DFT code (1 atoms): 5 s on 16 vCPUs (AMD EPYC).", "RPBE single point, with a search for lower electronic states, in the DFT code, 8 runs (131 to 133 atoms): 25 to 29 s each on one H100.", "r²SCAN single point, with a search for lower electronic states, in the DFT code, 2 runs (108 to 132 atoms): 39 to 47 s each on one H200.", "PBEsol single point, with a search for lower electronic states, in the DFT code (132 atoms): 22 s on one H200.", "RPBE single point, with a search for lower electronic states, in the DFT code (132 atoms): 23 s on one H200.", "r²SCAN relaxations of forms, paths and saddles in the DFT code, 11 runs (107 to 109 atoms): 252 to 2,412 s each on 8 vCPUs (AMD EPYC, Intel Xeon).", "PBEsol single point, with a search for lower electronic states, in the DFT code, 6 runs (107 to 109 atoms): 139 to 561 s each on 8 vCPUs (AMD EPYC, AMD EPYC 9755).", "RPBE single point, with a search for lower electronic states, in the DFT code, 6 runs (107 to 109 atoms): 259 to 474 s each on 8 vCPUs (AMD EPYC, AMD EPYC 9755)."]}